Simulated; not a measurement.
{"formula": "CmP3O9", "space_group": "C222_1", "property": "orbital make-up of the electronic states", "method": {"name": "r²SCAN, with Löwdin's projections of the states", "program": "our DFT code", "known_error": "In our tests on 61 crystals, our DFT code and VASP agreed within 0.05 eV on a centre and 1 point on a share nine times in ten, but another choice of orbitals often changes a share by 10 to 60% of itself, and typically moves a centre by 0.1 eV, or by 0.3 for an early metal's d and 0.7 for a metal's p."}, "notes": ["Our DFT code projects the states on free atoms' orbitals, made orthogonal by Löwdin's method, and our own script averages over energy, so counts and shares are approximate.", "A shell's centre is the mean energy of the middle 80% of its filled states, over all its element's atoms, and its marks are the means around their 10% and 90% points. Its count includes its share of the bonds, so a formally empty shell has one too.", "Energies are from the valence-band top, and states are counted down to −12 eV. A shell may have gaps between its marks, so its centre is a mean and needn't be a level. Weight in a distant band can pull a mark far out, and the centre too.", "In reality the 5f states of Cm are much changed by spin–orbit coupling and by correlation, which are left out, so their figures are only a rough guide.", "The shares of the highest filled and the lowest empty state are means over any states that are degenerate with them. Those within 0.3 eV can differ, since a flatter band nearby can outweigh that state.", "The rest of the states lies in shells that aren't named, such as most elements' outer s, or in no orbital, as between the atoms. Most metals' empty p shells aren't projected on, so their neighbours' counts and shares take in part of that weight.", "The d shell of Cm is wide enough to take in part of the neighbours' states, so its weight in the filled states can be too high.", "The remaining notes are on the crystal's structure and ground state.", "Nearly all the compounds of Cm from which the hull is built are copies of like elements' compounds, so a missing competing phase is likelier than usual.", "The gap in r²SCAN is typically 20 to 30% too narrow, by our tests.", "With spin–orbit coupling a gap in r²SCAN is usually too narrow, so it needn't be nearer the real one than the gap without.", "r²SCAN can choose the wrong magnetic order, or give one to a crystal that really has none."], "caution": "Some of these results are doubtful; see the notes after them.", "structure": {"cell": {"a": 8.543, "b": 11.172, "c": 7.292}, "sites": [["Cm", "4a", 0.1242, 0, 0], ["P", "4a", 0.7483, 0, 0], ["P", "8c", 0.0105, 0.3251, 0.454], ["O", "4b", 0, 0.3762, 0.25], ["O", "8c", 0.0195, 0.1948, 0.0397], ["O", "8c", 0.1378, 0.3909, 0.9552], ["O", "8c", 0.1538, 0.0205, 0.6686], ["O", "8c", 0.1557, 0.373, 0.5376]], "relaxed_in": "r²SCAN", "starting_structure": "a guess, made by putting other elements into another crystal's structure, with its cell estimated from like compounds, by learned potentials and a fit to DFT's volumes"}, "values": {"filled_shells": {"Cm 6d": {"electrons_per_atom": 1.1, "centre_eV": -4.14, "lower_mark_eV": -6.6, "upper_mark_eV": -1.7}, "Cm 5f": {"electrons_per_atom": 7.1, "centre_eV": -0.43, "lower_mark_eV": -1.7, "upper_mark_eV": -0.1}, "P 3p": {"electrons_per_atom": 1.1, "centre_eV": -6.34, "lower_mark_eV": -10.7, "upper_mark_eV": -2.4}, "O 2p": {"electrons_per_atom": 5.0, "centre_eV": -3.46, "lower_mark_eV": -7.7, "upper_mark_eV": -1.1}}, "shares_within_0.3_eV_of_the_valence_band_top_percent": {"Cm 5f": 78, "O 2p": 20, "the rest": 1}, "shares_within_0.3_eV_of_the_conduction_band_bottom_percent": {"Cm 5f": 97, "O 2p": 1, "the rest": 1}, "shares_of_the_highest_filled_state_percent": {"Cm 5f": 66, "O 2p": 32, "Cm 6d": 1, "the rest": 1}, "shares_of_the_lowest_empty_state_percent": {"Cm 5f": 98, "O 2p": 1, "the rest": 1}}, "ground_state": {"method": "r²SCAN", "program": "our DFT code", "energy_above_hull_meV_per_atom": 0, "magnetic_order": "antiferromagnetic"}, "notes_on_the_results": {"notes": ["What a shell has below the lowest energy that is counted, as in the 2s bands of N, O and F, is left out, so its count can be short. That limit may run through a band here, so the marks and centres of P 3p may depend on it."]}, "run_times": {"this_property": ["Our DFT code, r²SCAN single point with density of states (26 atoms, 4×4×4 k-mesh, 8×8×8 k-mesh for the density of states, spin-polarised): 2.2 min on 16 vCPUs (AMD EPYC)."]}}